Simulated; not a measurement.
{"series": "Single impacts of Xe at 14.3 eV on bare Pt(111), at 45° from the normal", "what_changes": "the aim, and with it the azimuth", "about": "These values are gathered from the members' own records, and the series may have further members that aren't given here. A pair of members is compared in the methods that have both. The methods disagree on it if two put it in opposite orders, each by more than any stated margin, and it's otherwise too close to tell if one is within that margin. Signs are counted likewise. A percentage is null where the mean size is within the margin. Agreement between methods doesn't show that they're right.", "quantities": [{"quantity": "the share of its energy that the projectile takes away, in %", "methods_and_checks": ["Each value is from one trajectory of a neutral atom into a slab at rest, by Born–Oppenheimer dynamics in VASP in the functional that is named. In r²SCAN this method passed our check against measured scattering and trapping of noble gases on Pt and W, which doesn't test damage or sputtering. The periodic cells are small, which can change what leaves and the damage. Such cells were tested against much larger ones with Ar, on a learned potential. Where either cell lost an atom off its top, both lost as many in about 70%. The counts of broken bonds differed by 28% of their mean. Bonds are judged by distance."], "members": [{"member": "point 1 of an evenly scattered sequence", "note": "In r²SCAN: The Xe is reflected, and keeps 6.41 eV (44.8% of its energy). Nothing else leaves within 309 fs. No bond is left broken or new.", "r²SCAN": 44.8}, {"member": "point 2 of an evenly scattered sequence", "note": "In r²SCAN: The Xe is reflected, and keeps 5.42 eV (37.9% of its energy). Nothing else leaves within 320 fs. No bond is left broken or new.", "r²SCAN": 37.9}, {"member": "point 3 of an evenly scattered sequence", "note": "In r²SCAN: The Xe is reflected, and keeps 7.26 eV (50.7% of its energy). Nothing else leaves within 339 fs. No bond is left broken or new.", "r²SCAN": 50.7}, {"member": "point 4 of an evenly scattered sequence", "note": "In r²SCAN: The Xe is reflected, and keeps 7.08 eV (49.5% of its energy). Nothing else leaves within 320 fs. No bond is left broken or new.", "r²SCAN": 49.5}, {"member": "point 5 of an evenly scattered sequence", "note": "In r²SCAN: The Xe is reflected, and keeps 8.48 eV (59.3% of its energy). Nothing else leaves within 335 fs. No bond is left broken or new.", "r²SCAN": 59.3}, {"member": "point 6 of an evenly scattered sequence", "note": "In r²SCAN: The Xe is reflected, and keeps 9.55 eV (66.8% of its energy). Nothing else leaves within 341 fs. No bond is left broken or new.", "r²SCAN": 66.8}, {"member": "point 7 of an evenly scattered sequence", "note": "In r²SCAN: The Xe is reflected, and keeps 7.72 eV (54.0% of its energy). Nothing else leaves within 308 fs. No bond is left broken or new.", "r²SCAN": 54.0}, {"member": "point 8 of an evenly scattered sequence", "note": "In r²SCAN: The Xe is reflected, and keeps 6.98 eV (48.8% of its energy). Nothing else leaves within 332 fs. No bond is left broken or new.", "r²SCAN": 48.8, "PBEsol": 46.7, "RPBE": 53.2}, {"member": "point 9 of an evenly scattered sequence", "note": "In r²SCAN: The Xe is reflected, and keeps 6.97 eV (48.7% of its energy). Nothing else leaves within 323 fs. No bond is left broken or new.", "r²SCAN": 48.7}, {"member": "point 10 of an evenly scattered sequence", "note": "In r²SCAN: The Xe is reflected, and keeps 7.50 eV (52.4% of its energy). Nothing else leaves within 340 fs. No bond is left broken or new.", "r²SCAN": 52.4}, {"member": "point 11 of an evenly scattered sequence", "note": "In r²SCAN: The Xe is reflected, and keeps 7.40 eV (51.7% of its energy). Nothing else leaves within 338 fs. No bond is left broken or new.", "r²SCAN": 51.7}, {"member": "point 12 of an evenly scattered sequence", "note": "In r²SCAN: The Xe is reflected, and keeps 8.66 eV (60.6% of its energy). Nothing else leaves within 355 fs. No bond is left broken or new.", "r²SCAN": 60.6}, {"member": "point 13 of an evenly scattered sequence", "note": "In r²SCAN: The Xe is reflected, and keeps 7.52 eV (52.6% of its energy). Nothing else leaves within 338 fs. No bond is left broken or new.", "r²SCAN": 52.6}, {"member": "point 14 of an evenly scattered sequence", "note": "In r²SCAN: The Xe is reflected, and keeps 7.86 eV (54.9% of its energy). Nothing else leaves within 343 fs. No bond is left broken or new.", "r²SCAN": 54.9}, {"member": "point 15 of an evenly scattered sequence", "note": "In r²SCAN: The Xe is reflected, and keeps 6.53 eV (45.7% of its energy). Nothing else leaves within 307 fs. No bond is left broken or new.", "r²SCAN": 45.7}, {"member": "point 16 of an evenly scattered sequence", "note": "In r²SCAN: The Xe is reflected, and keeps 8.03 eV (56.1% of its energy). Nothing else leaves within 339 fs. No bond is left broken or new.", "r²SCAN": 56.1}, {"member": "point 17 of an evenly scattered sequence", "note": "In r²SCAN: The Xe is reflected, and keeps 6.96 eV (48.7% of its energy). Nothing else leaves within 347 fs. No bond is left broken or new.", "r²SCAN": 48.7}, {"member": "point 18 of an evenly scattered sequence", "note": "In r²SCAN: The Xe is reflected, and keeps 7.25 eV (50.7% of its energy). Nothing else leaves within 336 fs. No bond is left broken or new.", "r²SCAN": 50.7}, {"member": "point 19 of an evenly scattered sequence", "note": "In r²SCAN: The Xe is reflected, and keeps 8.24 eV (57.6% of its energy). Nothing else leaves within 328 fs. No bond is left broken or new.", "r²SCAN": 57.6}, {"member": "point 20 of an evenly scattered sequence", "note": "In r²SCAN: The Xe is reflected, and keeps 6.10 eV (42.6% of its energy). Nothing else leaves within 314 fs. No bond is left broken or new.", "r²SCAN": 42.6}, {"member": "point 21 of an evenly scattered sequence", "note": "In r²SCAN: The Xe is reflected, and keeps 8.57 eV (59.9% of its energy). Nothing else leaves within 308 fs. No bond is left broken or new.", "r²SCAN": 59.9}, {"member": "point 22 of an evenly scattered sequence", "note": "In r²SCAN: The Xe is reflected, and keeps 8.90 eV (62.2% of its energy). Nothing else leaves within 323 fs. No bond is left broken or new.", "r²SCAN": 62.2}, {"member": "point 23 of an evenly scattered sequence", "note": "In r²SCAN: The Xe is reflected, and keeps 6.46 eV (45.1% of its energy). Nothing else leaves within 315 fs. No bond is left broken or new.", "r²SCAN": 45.1}, {"member": "point 24 of an evenly scattered sequence", "note": "In r²SCAN: The Xe is reflected, and keeps 5.37 eV (37.5% of its energy). Nothing else leaves within 312 fs. No bond is left broken or new.", "r²SCAN": 37.5, "PBEsol": 34.8, "RPBE": 42.0}], "agreement": {"margin": 1.0, "all methods": {"on_each_member's_sign": {"agree": 2, "disagree": 0}, "on_each_pair's_order": {"agree": 1, "disagree": 0}}, "PBEsol against r²SCAN": {"on_each_member's_sign": {"agree": 2, "disagree": 0}, "on_each_pair's_order": {"agree": 1, "disagree": 0}, "mean_difference": -2.4, "mean_absolute_difference_as_percent_of_the_mean_size": 5.6, "mean_absolute_difference_in_changes_between_members_as_percent_of_their_mean_size": 5.3}, "RPBE against r²SCAN": {"on_each_member's_sign": {"agree": 2, "disagree": 0}, "on_each_pair's_order": {"agree": 1, "disagree": 0}, "mean_difference": 4.45, "mean_absolute_difference_as_percent_of_the_mean_size": 10.3, "mean_absolute_difference_in_changes_between_members_as_percent_of_their_mean_size": 0.9}}}, {"quantity": "the projectile's greatest depth beneath the host's highest atom, in Å", "methods_and_checks": ["Each value is from one trajectory of a neutral atom into a slab at rest, by Born–Oppenheimer dynamics in VASP in the functional that is named. In r²SCAN this method passed our check against measured scattering and trapping of noble gases on Pt and W, which doesn't test damage or sputtering."], "members": [{"member": "point 1 of an evenly scattered sequence", "r²SCAN": -1.77}, {"member": "point 2 of an evenly scattered sequence", "r²SCAN": -1.55}, {"member": "point 3 of an evenly scattered sequence", "r²SCAN": -1.55}, {"member": "point 4 of an evenly scattered sequence", "r²SCAN": -1.51}, {"member": "point 5 of an evenly scattered sequence", "r²SCAN": -1.66}, {"member": "point 6 of an evenly scattered sequence", "r²SCAN": -1.82}, {"member": "point 7 of an evenly scattered sequence", "r²SCAN": -1.65}, {"member": "point 8 of an evenly scattered sequence", "r²SCAN": -1.51, "PBEsol": -1.49, "RPBE": -1.55}, {"member": "point 9 of an evenly scattered sequence", "r²SCAN": -1.54}, {"member": "point 10 of an evenly scattered sequence", "r²SCAN": -1.6}, {"member": "point 11 of an evenly scattered sequence", "r²SCAN": -1.67}, {"member": "point 12 of an evenly scattered sequence", "r²SCAN": -1.8}, {"member": "point 13 of an evenly scattered sequence", "r²SCAN": -1.58}, {"member": "point 14 of an evenly scattered sequence", "r²SCAN": -1.52}, {"member": "point 15 of an evenly scattered sequence", "r²SCAN": -1.79}, {"member": "point 16 of an evenly scattered sequence", "r²SCAN": -1.53}, {"member": "point 17 of an evenly scattered sequence", "r²SCAN": -1.56}, {"member": "point 18 of an evenly scattered sequence", "r²SCAN": -1.75}, {"member": "point 19 of an evenly scattered sequence", "r²SCAN": -1.58}, {"member": "point 20 of an evenly scattered sequence", "r²SCAN": -1.67}, {"member": "point 21 of an evenly scattered sequence", "r²SCAN": -1.75}, {"member": "point 22 of an evenly scattered sequence", "r²SCAN": -1.68}, {"member": "point 23 of an evenly scattered sequence", "r²SCAN": -1.5}, {"member": "point 24 of an evenly scattered sequence", "r²SCAN": -1.58, "PBEsol": -1.56, "RPBE": -1.62}], "agreement": {"margin": 0.1, "all methods": {"on_each_member's_sign": {"agree": 2, "disagree": 0}, "on_each_pair's_order": {"agree": 0, "disagree": 0, "too_close_to_tell": 1}}, "PBEsol against r²SCAN": {"on_each_member's_sign": {"agree": 2, "disagree": 0}, "on_each_pair's_order": {"agree": 0, "disagree": 0, "too_close_to_tell": 1}, "mean_difference": 0.02, "mean_absolute_difference_as_percent_of_the_mean_size": 1.3, "mean_absolute_difference_in_changes_between_members_as_percent_of_their_mean_size": null}, "RPBE against r²SCAN": {"on_each_member's_sign": {"agree": 2, "disagree": 0}, "on_each_pair's_order": {"agree": 0, "disagree": 0, "too_close_to_tell": 1}, "mean_difference": -0.04, "mean_absolute_difference_as_percent_of_the_mean_size": 2.6, "mean_absolute_difference_in_changes_between_members_as_percent_of_their_mean_size": null}}}, {"quantity": "the greatest kinetic energy of any of the slab's atoms, in eV", "methods_and_checks": ["Each value is from one trajectory of a neutral atom into a slab at rest, by Born–Oppenheimer dynamics in VASP in the functional that is named. In r²SCAN this method passed our check against measured scattering and trapping of noble gases on Pt and W, which doesn't test damage or sputtering."], "members": [{"member": "point 1 of an evenly scattered sequence", "r²SCAN": 6.02}, {"member": "point 2 of an evenly scattered sequence", "r²SCAN": 6.05}, {"member": "point 3 of an evenly scattered sequence", "r²SCAN": 4.06}, {"member": "point 4 of an evenly scattered sequence", "r²SCAN": 3.42}, {"member": "point 5 of an evenly scattered sequence", "r²SCAN": 2.77}, {"member": "point 6 of an evenly scattered sequence", "r²SCAN": 2.46}, {"member": "point 7 of an evenly scattered sequence", "r²SCAN": 2.68}, {"member": "point 8 of an evenly scattered sequence", "r²SCAN": 2.84, "PBEsol": 3.09, "RPBE": 2.52}, {"member": "point 9 of an evenly scattered sequence", "r²SCAN": 2.81}, {"member": "point 10 of an evenly scattered sequence", "r²SCAN": 3.8}, {"member": "point 11 of an evenly scattered sequence", "r²SCAN": 4.44}, {"member": "point 12 of an evenly scattered sequence", "r²SCAN": 3.64}, {"member": "point 13 of an evenly scattered sequence", "r²SCAN": 3.36}, {"member": "point 14 of an evenly scattered sequence", "r²SCAN": 2.79}, {"member": "point 15 of an evenly scattered sequence", "r²SCAN": 5.94}, {"member": "point 16 of an evenly scattered sequence", "r²SCAN": 1.86}, {"member": "point 17 of an evenly scattered sequence", "r²SCAN": 4.48}, {"member": "point 18 of an evenly scattered sequence", "r²SCAN": 5.0}, {"member": "point 19 of an evenly scattered sequence", "r²SCAN": 2.39}, {"member": "point 20 of an evenly scattered sequence", "r²SCAN": 5.86}, {"member": "point 21 of an evenly scattered sequence", "r²SCAN": 2.07}, {"member": "point 22 of an evenly scattered sequence", "r²SCAN": 1.9}, {"member": "point 23 of an evenly scattered sequence", "r²SCAN": 2.4}, {"member": "point 24 of an evenly scattered sequence", "r²SCAN": 5.91, "PBEsol": 6.29, "RPBE": 5.55}], "agreement": {"margin": 0.2, "all methods": {"on_each_member's_sign": {"agree": 2, "disagree": 0}, "on_each_pair's_order": {"agree": 1, "disagree": 0}}, "PBEsol against r²SCAN": {"on_each_member's_sign": {"agree": 2, "disagree": 0}, "on_each_pair's_order": {"agree": 1, "disagree": 0}, "mean_difference": 0.315, "mean_absolute_difference_as_percent_of_the_mean_size": 7.2, "mean_absolute_difference_in_changes_between_members_as_percent_of_their_mean_size": 4.2}, "RPBE against r²SCAN": {"on_each_member's_sign": {"agree": 2, "disagree": 0}, "on_each_pair's_order": {"agree": 1, "disagree": 0}, "mean_difference": -0.34, "mean_absolute_difference_as_percent_of_the_mean_size": 7.8, "mean_absolute_difference_in_changes_between_members_as_percent_of_their_mean_size": 1.3}}}, {"quantity": "the potential energy at the step with the greatest force on the projectile, in eV", "methods_and_checks": ["Single points in VASP on structures from one r²SCAN trajectory for each member, counted from the slab at rest and the projectile far away. All the methods share those structures, and what an impact leaves is partly chance, so their agreement doesn't make a jump between members a trend. No such energy has been checked against a measurement."], "members": [{"member": "point 1 of an evenly scattered sequence", "r²SCAN": 6.78, "r²SCAN+rVV10": 6.45, "PBEsol": 6.18, "RPBE": 7.71}, {"member": "point 2 of an evenly scattered sequence", "r²SCAN": 7.42, "r²SCAN+rVV10": 7.07, "PBEsol": 6.66, "RPBE": 8.44}, {"member": "point 3 of an evenly scattered sequence", "r²SCAN": 6.1, "r²SCAN+rVV10": 5.75, "PBEsol": 5.33, "RPBE": 7.11}, {"member": "point 4 of an evenly scattered sequence", "r²SCAN": 5.88, "r²SCAN+rVV10": 5.49, "PBEsol": 5.07, "RPBE": 6.85}, {"member": "point 5 of an evenly scattered sequence", "r²SCAN": 4.57, "r²SCAN+rVV10": 4.23, "PBEsol": 3.93, "RPBE": 5.45}, {"member": "point 6 of an evenly scattered sequence", "r²SCAN": 3.88, "r²SCAN+rVV10": 3.56, "PBEsol": 3.39, "RPBE": 4.68}, {"member": "point 7 of an evenly scattered sequence", "r²SCAN": 4.88, "r²SCAN+rVV10": 4.52, "PBEsol": 4.15, "RPBE": 5.95}, {"member": "point 8 of an evenly scattered sequence", "r²SCAN": 5.4, "r²SCAN+rVV10": 5.05, "PBEsol": 4.64, "RPBE": 6.39}, {"member": "point 9 of an evenly scattered sequence", "r²SCAN": 4.85, "r²SCAN+rVV10": 4.44, "PBEsol": 4.04, "RPBE": 5.98}, {"member": "point 10 of an evenly scattered sequence", "r²SCAN": 5.5, "r²SCAN+rVV10": 5.16, "PBEsol": 4.81, "RPBE": 6.44}, {"member": "point 11 of an evenly scattered sequence", "r²SCAN": 5.95, "r²SCAN+rVV10": 5.61, "PBEsol": 5.29, "RPBE": 6.87}, {"member": "point 12 of an evenly scattered sequence", "r²SCAN": 5.1, "r²SCAN+rVV10": 4.78, "PBEsol": 4.54, "RPBE": 5.96}, {"member": "point 13 of an evenly scattered sequence", "r²SCAN": 5.11, "r²SCAN+rVV10": 4.75, "PBEsol": 4.35, "RPBE": 6.17}, {"member": "point 14 of an evenly scattered sequence", "r²SCAN": 5.57, "r²SCAN+rVV10": 5.22, "PBEsol": 4.79, "RPBE": 6.57}, {"member": "point 15 of an evenly scattered sequence", "r²SCAN": 6.79, "r²SCAN+rVV10": 6.47, "PBEsol": 6.21, "RPBE": 7.71}, {"member": "point 16 of an evenly scattered sequence", "r²SCAN": 4.68, "r²SCAN+rVV10": 4.32, "PBEsol": 3.89, "RPBE": 5.76}, {"member": "point 17 of an evenly scattered sequence", "r²SCAN": 6.41, "r²SCAN+rVV10": 6.06, "PBEsol": 5.65, "RPBE": 7.42}, {"member": "point 18 of an evenly scattered sequence", "r²SCAN": 6.16, "r²SCAN+rVV10": 5.82, "PBEsol": 5.54, "RPBE": 7.08}, {"member": "point 19 of an evenly scattered sequence", "r²SCAN": 4.5, "r²SCAN+rVV10": 4.16, "PBEsol": 3.82, "RPBE": 5.39}, {"member": "point 20 of an evenly scattered sequence", "r²SCAN": 6.91, "r²SCAN+rVV10": 6.56, "PBEsol": 6.21, "RPBE": 7.86}, {"member": "point 21 of an evenly scattered sequence", "r²SCAN": 3.75, "r²SCAN+rVV10": 3.43, "PBEsol": 3.21, "RPBE": 4.55}, {"member": "point 22 of an evenly scattered sequence", "r²SCAN": 3.75, "r²SCAN+rVV10": 3.42, "PBEsol": 3.17, "RPBE": 4.57}, {"member": "point 23 of an evenly scattered sequence", "r²SCAN": 4.99, "r²SCAN+rVV10": 4.64, "PBEsol": 4.23, "RPBE": 5.97}, {"member": "point 24 of an evenly scattered sequence", "r²SCAN": 6.99, "r²SCAN+rVV10": 6.64, "PBEsol": 6.24, "RPBE": 8.03}], "agreement": {"margin": 0.2, "all methods": {"on_each_member's_sign": {"agree": 24, "disagree": 0}, "on_each_pair's_order": {"agree": 242, "disagree": 0, "too_close_to_tell": 34}}, "r²SCAN+rVV10 against r²SCAN": {"on_each_member's_sign": {"agree": 24, "disagree": 0}, "on_each_pair's_order": {"agree": 250, "disagree": 0, "too_close_to_tell": 26}, "mean_difference": -0.347, "mean_absolute_difference_as_percent_of_the_mean_size": 6.3, "mean_absolute_difference_in_changes_between_members_as_percent_of_their_mean_size": 1.8}, "PBEsol against r²SCAN": {"on_each_member's_sign": {"agree": 24, "disagree": 0}, "on_each_pair's_order": {"agree": 246, "disagree": 0, "too_close_to_tell": 30}, "mean_difference": -0.691, "mean_absolute_difference_as_percent_of_the_mean_size": 12.6, "mean_absolute_difference_in_changes_between_members_as_percent_of_their_mean_size": 8.7}, "RPBE against r²SCAN": {"on_each_member's_sign": {"agree": 24, "disagree": 0}, "on_each_pair's_order": {"agree": 247, "disagree": 0, "too_close_to_tell": 29}, "mean_difference": 0.958, "mean_absolute_difference_as_percent_of_the_mean_size": 17.4, "mean_absolute_difference_in_changes_between_members_as_percent_of_their_mean_size": 8.3}}}]}